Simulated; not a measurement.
{"material": "F-43m CdTe(110) on Pnma GeS(001)", "family": "junctions of semiconductors and insulators", "design": {"substrate": "GeS", "film": "CdTe", "fit": 1}, "method": "One abrupt interface between two stoichiometric slabs in vacuum, at 0 K, with the film strained to the substrate. Indices are on the axes of each space group's standard setting. Each crystal was relaxed beforehand in r²SCAN+rVV10 in VASP. The learned potential PET-MAD ranked its faces and endings, and with D3 chose the arrangement, and but for magnetic metals and some other magnets set the film's thinning and inner displacements and each slab's far face, which DFT holds as they are. r²SCAN+rVV10 in our DFT code (PAW, 480 eV, dipole correction) relaxed up to 6 Å on each side of the interface, and the same atoms of each slab alone, for up to three pairs of endings. The values are those of the pair with the highest work of separation less the cost of its two cuts, which is the potential's less what the bare slabs gain in DFT. Band edges are those of the unstrained bulk crystals in HSE06, plus any spin–orbit shift from r²SCAN in VASP, lined up by the atoms' potentials in each slab's middle, and followed to the interface along any field there.", "check_against_measurements": {"summary": "The valence offsets were compared with published measurements on 103 pairs, whatever face was measured, and the conduction offsets on 40, many of them derived from measured gaps. They were 0.91 and 0.93 eV off (root mean square). Half of the valence offsets were within 0.38 eV, but 19 missed by over 1 eV, and the worst by 3.9 eV. Sorted afterwards, those with a face that is said to be made neutral by a partly filled plane, or with a warning of a field, did no better than predicting no change, and those with a gap of over 6 eV were about 1.2 eV off. The work and the dipole are unchecked. About a fifth of the library was added after this comparison: most of its magnets, ordered alloys and semimetals, every crystal of over 24 atoms, and those with Pr, Nd or a noble gas.", "properties": {"valence offset": {"bar": "missed, with a mean error in a change of 0.92 eV, against a bar of 0.35 and 1.76 for predicting no change", "least_change_taken_as_resolved": "0.95 eV"}, "conduction offset": {"bar": "missed, with a mean error in a change of 0.70 eV, against a bar of 0.35 and 1.42 for predicting no change", "least_change_taken_as_resolved": "0.95 eV"}}}, "known_limit": "Our DFT code often warns that a k-mesh, which is shifted off Γ, lacks the crystal's symmetry. For 107 bulk crystals with that warning, the HSE06 gaps were within 0.1 eV of VASP's. Its effect on the slabs is untested.", "warnings": ["Nothing tests how far the two crystals would react in time, or whether this interface could be grown. Other faces, endings or oxygen contents can give very different values."], "substrate": {"formula": "GeS", "space_group": "Pnma", "lattice_lengths_A": [10.519, 3.602, 4.409], "face": "(001)", "cells_in_the_ending": 1, "outer_planes_before_relaxing": "Ge, S₂ at 1.6 Å, Ge at 2.2 Å", "on_the_relaxed_bare_face": "each element's outermost atom lies at a depth of 0.0 Å for Ge and 1.2 Å for S", "hse06_gap_eV": 1.69, "r2scan_rvv10_gap_without_spin_orbit_coupling_eV": 1.3, "spin_orbit_coupling_included": true, "bare_ionisation_energy_eV": 5.11, "bare_electron_affinity_eV": 3.42}, "film": {"formula": "CdTe", "space_group": "F-43m", "lattice_lengths_A": [6.527, 6.527, 6.527], "face": "(110)", "cells_in_the_ending": 1, "outer_planes_before_relaxing": "CdTe, CdTe at 2.3 Å", "on_the_relaxed_bare_face": "each element's outermost atom lies at a depth of 0.0 Å for Te and 0.8 Å for Cd", "note": "The lattice lengths are the unstrained crystal's, and the bare levels the strained film's.", "hse06_gap_eV": 1.29, "r2scan_rvv10_gap_without_spin_orbit_coupling_eV": 1.17, "spin_orbit_coupling_included": true, "bare_ionisation_energy_eV": 5.39, "bare_electron_affinity_eV": 4.1}, "fit": "4 cells of CdTe(110) on 3 of GeS(001), with [1-11] along [010], in 113.7 Å² and 200 atoms; the film is strained by −1.3% and −4.4% in the plane and +2.9% along its normal", "values": {"valence_offset_eV": -0.24, "conduction_offset_eV": -0.64, "work_of_separation_J_per_m2": 0.21, "shortest_distance_across_A": 2.65, "interface_dipole_eV": 0.04, "alignment": "staggered (type II), with the lower conduction edge in CdTe and the higher valence edge in GeS"}, "standard_errors": {}, "definitions": {"valence_offset_eV": "The film's valence edge less the substrate's.", "conduction_offset_eV": "The film's conduction edge less the substrate's.", "work_of_separation_J_per_m2": "The energy to part the interface into two relaxed slabs, with the film still strained.", "shortest_distance_across_A": "The shortest distance between an atom of the substrate and one of the film.", "interface_dipole_eV": "How far joining raises the film's levels against the substrate's, from where a common vacuum level puts them."}, "search": ["the learned potential PET-MAD, with D3's dispersion, relaxed 32 placings, and has a work of separation of 0.20 J/m² for this one", "GeS ends, before relaxing and in one cell of its face, in Ge, S₂ at 1.6 Å, Ge at 2.2 Å", "CdTe ends, before relaxing and in one cell of its face, in CdTe, CdTe at 2.3 Å"], "other_endings": [], "bonding": "shortest distance across 2.65 Å (Cd–S, the film's atom first); contacts within 1.17 times their covalent radii and 0.7 Å of both atoms' shortest: Cd–S 0.9 per nm² at 2.65 Å, Te–Ge 0.9 per nm² at 2.69 Å, Cd–Ge 0.9 per nm² at 2.69 Å", "structure": {"cell_A": [[-10.806, 0.0, 0.0], [-3.602, -10.519, 0.0], [0.0, 0.0, 60.48]], "symbols": "Ge S S Ge Ge S S Ge Ge S S Ge Ge S S Ge Ge S S Ge Ge S S Ge Ge S S Ge Ge S S Ge Ge S S Ge Ge S S Ge Ge S S Ge Ge S S Ge Ge S S Ge Ge S S Ge Ge S S Ge Ge S S Ge Ge S S Ge Ge S S Ge Ge S S Ge Ge S S Ge Ge S S Ge Ge S S Ge Ge S S Ge Ge S S Ge Ge S S Ge Ge S S Ge Ge S S Ge Ge S S Ge Ge S S Ge Ge S S Ge Cd Te Cd Te Cd Te Cd Te Cd Te Cd Te Cd Te Cd Te Cd Te Cd Te Cd Te Cd Te Cd Te Cd Te Cd Te Cd Te Cd Te Cd Te Cd Te Cd Te Cd Te Cd Te Cd Te Cd Te Cd Te Cd Te Cd Te Cd Te Cd Te Cd Te Cd Te Cd Te Cd Te Cd Te Cd Te Cd Te Cd Te Cd Te Cd Te Cd Te", "substrate_atoms": 120, "positions_from_the_learned_potential_A": [[-8.1, -10.05, 7.15], [-9.9, -9.04, 8.42], [-8.1, -1.59, 8.43], [-9.91, -6.6, 8.9], [-9.9, -1.27, 10.02], [-8.11, -6.89, 10.48], [-9.9, -3.63, 10.61], [-8.1, -9.26, 11.21], [-8.1, -3.94, 12.2], [-9.9, -8.91, 12.8], [-8.1, -1.59, 12.91], [-9.91, -6.56, 13.46], [-9.91, -1.3, 14.5], [-8.1, -6.85, 15.05], [-9.91, -3.66, 15.11], [-8.1, -9.22, 15.66], [-8.1, -3.96, 16.71], [-9.91, -8.92, 17.26], [-8.1, -1.59, 17.32], [-9.91, -6.56, 17.86], [-9.91, -1.3, 18.91], [-8.1, -6.85, 19.46], [-9.91, -3.66, 19.52], [-8.1, -9.22, 20.07], [-8.1, -3.96, 21.12], [-9.91, -8.92, 21.66], [-8.1, -1.59, 21.73], [-9.91, -6.56, 22.27], [-9.91, -1.3, 23.32], [-8.1, -6.87, 23.86], [-9.9, -3.65, 23.98], [-8.12, -9.22, 24.56], [-8.11, -3.98, 25.61], [-9.94, -8.91, 26.13], [-8.11, -1.59, 26.29], [-9.76, -6.55, 26.83], [-9.96, -1.26, 27.85], [-8.13, -7.06, 28.39], [-9.85, -3.65, 28.5], [-8.07, -3.0, 29.98], [-4.5, -10.05, 7.15], [-6.3, -9.04, 8.42], [-4.5, -1.59, 8.43], [-6.31, -6.6, 8.9], [-6.3, -1.27, 10.02], [-4.5, -6.89, 10.48], [-6.3, -3.63, 10.61], [-4.5, -9.26, 11.21], [-4.5, -3.94, 12.2], [-6.3, -8.91, 12.8], [-4.5, -1.59, 12.91], [-6.3, -6.56, 13.46], [-6.3, -1.3, 14.5], [-4.5, -6.85, 15.05], [-6.3, -3.66, 15.11], [-4.5, -9.22, 15.66], [-4.5, -3.96, 16.71], [-6.3, -8.92, 17.26], [-4.5, -1.59, 17.32], [-6.3, -6.56, 17.86], [-6.3, -1.3, 18.91], [-4.5, -6.85, 19.46], [-6.3, -3.66, 19.52], [-4.5, -9.22, 20.07], [-4.5, -3.96, 21.12], [-6.3, -8.92, 21.66], [-4.5, -1.59, 21.73], [-6.3, -6.56, 22.27], [-6.3, -1.3, 23.32], [-4.51, -6.85, 23.87], [-6.31, -3.65, 23.97], [-4.49, -9.2, 24.57], [-4.51, -4.0, 25.54], [-6.29, -8.95, 26.14], [-4.49, -1.62, 26.24], [-6.46, -6.61, 26.84], [-6.25, -1.27, 27.82], [-4.5, -6.88, 28.3], [-6.36, -3.72, 28.42], [-4.54, -4.84, 29.43], [-11.7, -10.05, 7.15], [-13.5, -9.04, 8.42], [-0.9, -1.59, 8.43], [-2.7, -6.6, 8.9], [-2.7, -1.27, 10.02], [-11.71, -6.89, 10.48], [-2.7, -3.63, 10.61], [-11.7, -9.26, 11.21], [-11.7, -3.94, 12.2], [-13.5, -8.91, 12.8], [-0.9, -1.59, 12.91], [-2.7, -6.56, 13.46], [-2.7, -1.3, 14.5], [-11.71, -6.85, 15.05], [-2.7, -3.66, 15.11], [-11.71, -9.22, 15.66], [-11.71, -3.96, 16.71], [-13.51, -8.92, 17.26], [-0.9, -1.59, 17.32], [-2.7, -6.56, 17.86], [-2.7, -1.3, 18.91], [-11.71, -6.85, 19.46], [-2.7, -3.66, 19.52], [-11.71, -9.22, 20.07], [-11.71, -3.96, 21.12], [-13.51, -8.92, 21.66], [-0.9, -1.59, 21.73], [-2.7, -6.56, 22.27], [-2.7, -1.3, 23.32], [-11.71, -6.85, 23.86], [-2.7, -3.66, 23.97], [-11.71, -9.21, 24.56], [-11.69, -4.0, 25.56], [-13.5, -8.86, 26.18], [-0.93, -1.63, 26.28], [-2.69, -6.48, 26.69], [-2.74, -1.28, 27.85], [-11.68, -6.76, 28.28], [-2.72, -3.76, 28.42], [-11.67, -4.78, 29.66], [-5.45, -0.66, 52.49], [-8.06, -0.87, 53.33], [-5.15, -5.1, 50.83], [-4.35, -2.4, 50.66], [-5.19, -1.06, 48.35], [-7.98, -1.01, 48.35], [-12.4, -10.27, 45.98], [-4.38, -2.33, 45.98], [-5.19, -1.06, 43.6], [-7.98, -1.01, 43.6], [-5.19, -5.01, 41.23], [-4.38, -2.33, 41.23], [-5.19, -1.06, 38.85], [-7.98, -1.01, 38.85], [-5.19, -5.01, 36.48], [-4.38, -2.33, 36.48], [-5.14, -1.03, 34.12], [-7.95, -1.11, 34.2], [-5.01, -4.66, 32.05], [-4.59, -1.94, 31.57], [-5.45, -8.55, 52.49], [-8.06, -8.76, 53.33], [-1.55, -2.47, 50.83], [-4.35, -10.29, 50.66], [-5.19, -8.95, 48.35], [-7.98, -8.9, 48.35], [-8.79, -7.64, 45.98], [-4.38, -10.22, 45.98], [-5.19, -8.95, 43.6], [-7.98, -8.9, 43.6], [-1.59, -2.38, 41.23], [-4.38, -10.22, 41.23], [-5.19, -8.95, 38.85], [-7.98, -8.9, 38.85], [-1.59, -2.38, 36.48], [-4.38, -10.22, 36.48], [-5.07, -9.09, 33.92], [-7.88, -8.87, 34.13], [-1.91, -2.02, 32.2], [-4.48, -10.13, 31.36], [-12.66, -5.92, 52.49], [-4.46, -6.13, 53.33], [-12.36, -10.36, 50.83], [-11.55, -7.66, 50.66], [-12.4, -6.32, 48.35], [-4.38, -6.27, 48.35], [-5.19, -5.01, 45.98], [-11.58, -7.59, 45.98], [-12.4, -6.32, 43.6], [-4.38, -6.27, 43.6], [-12.4, -10.27, 41.23], [-11.58, -7.59, 41.23], [-12.4, -6.32, 38.85], [-4.38, -6.27, 38.85], [-12.4, -10.27, 36.48], [-11.58, -7.59, 36.48], [-12.38, -6.44, 34.06], [-4.37, -6.32, 34.14], [-12.69, -10.14, 32.22], [-11.79, -7.61, 31.61], [-9.05, -3.29, 52.49], [-11.67, -3.5, 53.33], [-8.75, -7.73, 50.83], [-7.95, -5.03, 50.66], [-8.79, -3.69, 48.35], [-11.58, -3.64, 48.35], [-1.59, -2.38, 45.98], [-7.98, -4.96, 45.98], [-8.79, -3.69, 43.6], [-11.58, -3.64, 43.6], [-8.79, -7.64, 41.23], [-7.98, -4.96, 41.23], [-8.79, -3.69, 38.85], [-11.58, -3.64, 38.85], [-8.79, -7.64, 36.48], [-7.98, -4.96, 36.48], [-8.82, -3.76, 34.09], [-11.62, -3.7, 34.1], [-9.12, -7.53, 32.05], [-7.87, -5.02, 31.76]], "relaxed_positions_A": [[-8.1, -10.05, 7.15], [-9.9, -9.04, 8.42], [-8.1, -1.59, 8.43], [-9.91, -6.6, 8.9], [-9.9, -1.27, 10.02], [-8.11, -6.89, 10.48], [-9.9, -3.63, 10.61], [-8.1, -9.26, 11.21], [-8.1, -3.94, 12.2], [-9.9, -8.91, 12.8], [-8.1, -1.59, 12.91], [-9.91, -6.56, 13.46], [-9.91, -1.3, 14.5], [-8.1, -6.85, 15.05], [-9.91, -3.66, 15.11], [-8.1, -9.22, 15.66], [-8.1, -3.96, 16.71], [-9.91, -8.92, 17.26], [-8.1, -1.59, 17.32], [-9.91, -6.56, 17.86], [-9.91, -1.3, 18.91], [-8.1, -6.85, 19.46], [-9.91, -3.66, 19.52], [-8.1, -9.22, 20.07], [-8.1, -3.96, 21.12], [-9.91, -8.92, 21.66], [-8.1, -1.59, 21.73], [-9.91, -6.56, 22.27], [-9.91, -1.3, 23.32], [-8.1, -6.86, 23.87], [-9.91, -3.65, 23.95], [-8.12, -9.21, 24.56], [-8.11, -4.0, 25.55], [-9.94, -8.94, 26.14], [-8.11, -1.6, 26.23], [-9.71, -6.64, 26.97], [-9.94, -1.32, 27.8], [-8.18, -7.36, 28.67], [-9.83, -3.71, 28.44], [-8.05, -2.97, 29.9], [-4.5, -10.05, 7.15], [-6.3, -9.04, 8.42], [-4.5, -1.59, 8.43], [-6.31, -6.6, 8.9], [-6.3, -1.27, 10.02], [-4.5, -6.89, 10.48], [-6.3, -3.63, 10.61], [-4.5, -9.26, 11.21], [-4.5, -3.94, 12.2], [-6.3, -8.91, 12.8], [-4.5, -1.59, 12.91], [-6.3, -6.56, 13.46], [-6.3, -1.3, 14.5], [-4.5, -6.85, 15.05], [-6.3, -3.66, 15.11], [-4.5, -9.22, 15.66], [-4.5, -3.96, 16.71], [-6.3, -8.92, 17.26], [-4.5, -1.59, 17.32], [-6.3, -6.56, 17.86], [-6.3, -1.3, 18.91], [-4.5, -6.85, 19.46], [-6.3, -3.66, 19.52], [-4.5, -9.22, 20.07], [-4.5, -3.96, 21.12], [-6.3, -8.92, 21.66], [-4.5, -1.59, 21.73], [-6.3, -6.56, 22.27], [-6.3, -1.3, 23.32], [-4.52, -6.85, 23.88], [-6.31, -3.65, 23.94], [-4.5, -9.2, 24.56], [-4.52, -4.0, 25.52], [-6.29, -8.98, 26.17], [-4.5, -1.62, 26.16], [-6.52, -6.72, 27.02], [-6.26, -1.31, 27.77], [-4.48, -6.89, 28.3], [-6.37, -3.77, 28.34], [-4.53, -4.82, 29.39], [-11.7, -10.05, 7.15], [-13.5, -9.04, 8.42], [-0.9, -1.59, 8.43], [-2.7, -6.6, 8.9], [-2.7, -1.27, 10.02], [-11.71, -6.89, 10.48], [-2.7, -3.63, 10.61], [-11.7, -9.26, 11.21], [-11.7, -3.94, 12.2], [-13.5, -8.91, 12.8], [-0.9, -1.59, 12.91], [-2.7, -6.56, 13.46], [-2.7, -1.3, 14.5], [-11.71, -6.85, 15.05], [-2.7, -3.66, 15.11], [-11.71, -9.22, 15.66], [-11.71, -3.96, 16.71], [-13.51, -8.92, 17.26], [-0.9, -1.59, 17.32], [-2.7, -6.56, 17.86], [-2.7, -1.3, 18.91], [-11.71, -6.85, 19.46], [-2.7, -3.66, 19.52], [-11.71, -9.22, 20.07], [-11.71, -3.96, 21.12], [-13.51, -8.92, 21.66], [-0.9, -1.59, 21.73], [-2.7, -6.56, 22.27], [-2.7, -1.3, 23.32], [-11.7, -6.85, 23.88], [-2.7, -3.67, 23.97], [-11.71, -9.2, 24.54], [-11.7, -4.0, 25.54], [-13.51, -8.86, 26.15], [-0.91, -1.63, 26.21], [-2.71, -6.48, 26.6], [-2.73, -1.31, 27.78], [-11.74, -6.78, 28.23], [-2.73, -3.8, 28.27], [-11.71, -4.76, 29.59], [-5.41, -0.6, 52.33], [-8.03, -0.81, 53.18], [-5.12, -5.04, 50.67], [-4.31, -2.34, 50.5], [-5.15, -1.0, 48.2], [-7.94, -0.95, 48.2], [-12.36, -10.2, 45.82], [-4.34, -2.27, 45.82], [-5.15, -1.0, 43.45], [-7.94, -0.95, 43.45], [-5.15, -4.94, 41.07], [-4.34, -2.27, 41.07], [-5.15, -1.0, 38.7], [-7.94, -0.95, 38.7], [-5.15, -4.94, 36.32], [-4.34, -2.27, 36.32], [-5.07, -0.85, 34.0], [-7.88, -1.05, 34.07], [-5.03, -4.56, 32.02], [-4.57, -1.86, 31.45], [-5.41, -8.49, 52.33], [-8.03, -8.7, 53.18], [-1.51, -2.41, 50.67], [-4.31, -10.22, 50.5], [-5.15, -8.89, 48.2], [-7.94, -8.84, 48.2], [-8.76, -7.57, 45.82], [-4.34, -10.16, 45.82], [-5.15, -8.89, 43.45], [-7.94, -8.84, 43.45], [-1.55, -2.32, 41.07], [-4.34, -10.16, 41.07], [-5.15, -8.89, 38.7], [-7.94, -8.84, 38.7], [-1.55, -2.32, 36.32], [-4.34, -10.16, 36.32], [-5.16, -9.02, 33.8], [-7.95, -8.67, 33.81], [-1.89, -1.94, 32.08], [-4.44, -10.06, 31.26], [-12.62, -5.86, 52.33], [-4.43, -6.07, 53.18], [-12.32, -10.3, 50.67], [-11.52, -7.59, 50.5], [-12.36, -6.26, 48.2], [-4.34, -6.21, 48.2], [-5.15, -4.94, 45.82], [-11.54, -7.53, 45.82], [-12.36, -6.26, 43.45], [-4.34, -6.21, 43.45], [-12.36, -10.2, 41.07], [-11.54, -7.53, 41.07], [-12.36, -6.26, 38.7], [-4.34, -6.21, 38.7], [-12.36, -10.2, 36.32], [-11.54, -7.53, 36.32], [-12.28, -6.4, 33.88], [-4.28, -6.3, 34.02], [-12.66, -10.06, 32.12], [-11.63, -7.6, 31.49], [-9.02, -3.23, 52.33], [-11.63, -3.44, 53.18], [-8.72, -7.67, 50.67], [-7.92, -4.96, 50.5], [-8.76, -3.63, 48.2], [-11.54, -3.58, 48.2], [-1.55, -2.32, 45.82], [-7.94, -4.9, 45.82], [-8.76, -3.63, 43.45], [-11.54, -3.58, 43.45], [-8.76, -7.57, 41.07], [-7.94, -4.9, 41.07], [-8.76, -3.63, 38.7], [-11.54, -3.58, 38.7], [-8.76, -7.57, 36.32], [-7.94, -4.9, 36.32], [-8.83, -3.66, 33.99], [-11.61, -3.65, 33.96], [-8.86, -7.61, 31.22], [-7.86, -4.95, 31.71]], "largest_force_eV_per_A": 0.054}, "run_times": ["structure search with the learned potential PET-MAD and D3 (200 atoms): 292 s on 16 vCPUs (Intel Xeon).", "r²SCAN+rVV10 potentials and edges of a bulk crystal in our DFT code, 2 runs (2 to 8 atoms): 4 to 6 s each on 16 vCPUs (AMD EPYC, Intel Xeon).", "HSE06 band edges of a bulk crystal in our DFT code, 2 runs (2 to 8 atoms): 6 to 9 s each on 16 vCPUs (AMD EPYC).", "r²SCAN+rVV10 relaxation of a slab in our DFT code, 3 runs (80 to 200 atoms): 100 to 986 s each on 16 vCPUs (AMD EPYC, Intel Xeon).", "r²SCAN+rVV10 single point of a slab in our DFT code, 3 runs (80 to 200 atoms): 55 to 294 s each on 16 vCPUs (AMD EPYC)."]}